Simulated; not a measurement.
{"material": "Fm-3m LaMg₃(100) on C2/c BiVO₄(010)", "family": "metals on semiconductors and insulators", "design": {"substrate": "BiVO4", "film": "LaMg3", "fit": 1}, "method": "One abrupt interface between two stoichiometric slabs in vacuum, at 0 K, with the film strained to the substrate. Indices are on the axes of each space group's standard setting. Each crystal was relaxed beforehand in r²SCAN+rVV10 in VASP. The learned potential PET-MAD ranked its faces and endings, and with D3 chose the arrangement, and but for magnetic metals and some other magnets set the film's thinning and inner displacements and each slab's far face, which DFT holds as they are. r²SCAN+rVV10 in our DFT code (PAW, 480 eV, dipole correction) relaxed up to 6 Å on each side of the interface, and the same atoms of each slab alone, for up to three pairs of endings. The values are those of the pair with the highest work of separation less the cost of its two cuts, which is the potential's less what the bare slabs gain in DFT. Band edges are those of the unstrained bulk crystals in HSE06, plus any spin–orbit shift, lined up by the atoms' potentials in each slab's middle, and followed to the interface along any field there. The spin–orbit shifts of BiVO₄ are HSE06's own, on that build. They're how far the whole zone's edges move, against the mean potential, when the coupling is turned on.", "check_against_measurements": {"summary": "The barriers were compared with published measurements on 249 pairs, whatever face was measured and with a pair's two barriers related by its measured gap, and were 0.45 eV off for electrons and 0.53 for holes (root mean square), with the largest misses on wide gaps. Their differences between two substrates under one metal beat predicting none, though for electrons only narrowly without the gaps of over 5 eV, but those between two metals on one substrate didn't: they were 0.44 eV off against 0.38, though 70% of those measured at 0.2 eV or more had the right sign. The works were compared with those of 62 pairs, mostly from liquid drops on ceramics or glass and then raised by 28% (the median by which the solid metals' calculated surface energies exceed their liquids' measured surface tensions), and were 0.76 J/m² too high on average, most of all on nitrides, SiC and diamond, and their differences were worse than predicting none (1.04 against 0.54 J/m²). The dipole is unchecked. Where two metals' barriers were calculated to differ by 0.65 eV or more, the measured difference was typically a third of that, so a ranking of metals is the calculation's, and may not hold in real contacts. The 25 electron barriers that were calculated at 0.6 eV or less, with 1.5 eV or more for holes, were 0.5 eV too low on average. About a fifth of the library was added after this comparison: most of its magnets, ordered alloys and semimetals, every crystal of over 24 atoms, and those with Pr, Nd or a noble gas. Eleven electron barriers with those metals, seven of them Cr's, were then 0.77 eV off, or 0.43 without Cr on BN, which was 2.2 eV too low. Three more were stopped unfinished.", "properties": {"electron barrier": {"bar": "missed, with an error in a change of substrate of 0.63 eV, against a bar of 0.40 and 1.31 for predicting no change", "least_change_taken_as_resolved": "0.65 eV"}, "hole barrier": {"bar": "missed, with an error in a change of substrate of 0.80 eV, against a bar of 0.40 and 1.71 for predicting no change", "least_change_taken_as_resolved": "0.8 eV"}}, "failed": {"a barrier's change between two metals on one substrate": "an error of 0.44 eV, against a bar of 0.40 and 0.38 for predicting no change", "work of separation": "an error in a change of 1.04 J/m², against a bar of 0.45 and 0.54 for predicting no change"}}, "known_limit": "Against measurements of liquid metals on crystals with a gap, this method's works of separation did worse than predicting no change. They are those of ideal, clean faces, and can be many times the measured ones, above all on diamond, SiC and nitrides. Our DFT code often warns that a k-mesh, which is shifted off Γ, lacks the crystal's symmetry. For 107 bulk crystals with that warning, the HSE06 gaps were within 0.1 eV of VASP's. Its effect on the slabs is untested.", "warnings": ["Nothing tests how far the two crystals would react in time, or whether this interface could be grown. Other faces, endings or oxygen contents can give very different values."], "caution": "Some of these results are doubtful; see the notes after them.", "substrate": {"formula": "BiVO4", "space_group": "C2/c", "lattice_lengths_A": [7.231, 11.564, 5.11], "face": "(010)", "cells_in_the_ending": 1, "outer_planes_before_relaxing": "O₂, BiV at 0.9 Å, O₂ at 1.8 Å, O₂ at 2.9 Å", "on_the_relaxed_bare_face": "each element's outermost atom lies at a depth of 0.0 Å for O, 1.0 Å for V and 1.0 Å for Bi", "hse06_gap_eV": 3.01, "r2scan_rvv10_gap_without_spin_orbit_coupling_eV": 2.34, "spin_orbit_coupling_included": true, "bare_ionisation_energy_eV": 7.89, "bare_electron_affinity_eV": 4.89}, "film": {"formula": "LaMg3", "space_group": "Fm-3m", "lattice_lengths_A": [7.47, 7.47, 7.47], "face": "(100)", "cells_in_the_ending": 1, "outer_planes_before_relaxing": "LaMg, Mg₂ at 1.9 Å", "on_the_relaxed_bare_face": "each element's outermost atom lies at a depth of 0.0 Å for La and 0.3 Å for Mg", "note": "The lattice lengths are the unstrained crystal's, and the bare levels the strained film's.", "bare_work_function_eV": 3.16}, "fit": "1 cell of LaMg₃(100) on 1 of BiVO₄(010), with [01-1] along [001], in 26.2 Å² and 64 atoms; the film is strained by −3.1% and −3.2% in the plane and +3.7% along its normal", "values": {"electron_barrier_eV": -0.03, "hole_barrier_eV": 3.04, "work_of_separation_J_per_m2": 2.92, "shortest_distance_across_A": 1.94, "interface_dipole_eV": -1.7}, "standard_errors": {"work_of_separation_J_per_m2": 0.01, "electron_barrier_eV": 0.2, "hole_barrier_eV": 0.2, "interface_dipole_eV": 0.2}, "definitions": {"electron_barrier_eV": "The substrate's conduction edge less the Fermi level.", "hole_barrier_eV": "The Fermi level less the substrate's valence edge.", "work_of_separation_J_per_m2": "The energy to part the interface into two relaxed slabs, with the film still strained.", "shortest_distance_across_A": "The shortest distance between an atom of the substrate and one of the film.", "interface_dipole_eV": "How far joining raises the film's levels against the substrate's, from where a common vacuum level puts them.", "standard_errors": "Rough allowances for tied endings, a field in a slab, charge in r²SCAN's bands or a semimetal's gap on the k-mesh. They aren't statistical, and leave out the method's own error."}, "search": ["the learned potential PET-MAD, with D3's dispersion, relaxed 32 placings of 4 pairs of endings, and has a work of separation of 3.35 J/m² for this one", "BiVO₄ ends, before relaxing and in one cell of its face, in O₂, BiV at 0.9 Å, O₂ at 1.8 Å, O₂ at 2.9 Å", "LaMg₃ ends, before relaxing and in one cell of its face, in LaMg, Mg₂ at 1.9 Å"], "other_endings": ["in the same DFT with BiVO₄ ending in another arrangement of the same planes, which ranks 0.01 J/m² behind: electron barrier 0.04 eV, hole barrier 2.97 eV, dipole −1.76 eV and work of separation 2.90 J/m², with a bare ionisation energy of 7.89 eV for BiVO₄ and Mg–O nearest across (its joined cell's furthest atom, of O, moved 2.33 Å; less sure, for charge in r²SCAN's own bands, a rearranged joined cell and the start of a reaction or of mixing)", "another pair of endings ties with the first, in this ranking or in the potential's alone, so its values could have come first"], "bonding": "shortest distance across 1.94 Å (Mg–O, the film's atom first); contacts within 1.17 times their covalent radii and 0.7 Å of both atoms' shortest: Mg–O 15.3 per nm² at 1.94–2.08 Å, La–O 15.3 per nm² at 2.27–2.61 Å", "structure": {"cell_A": [[5.11, 0.0, 0.0], [0.002, 5.118, 0.0], [0.0, 0.0, 51.2]], "symbols": "O O V Bi O O O O Bi V O O O O V Bi O O O O Bi V O O O O V Bi O O O O Bi V O O O O V Bi O O O O Bi V O O Mg Mg La Mg Mg Mg La Mg Mg Mg La Mg Mg Mg La Mg", "substrate_atoms": 48, "positions_from_the_learned_potential_A": [[2.41, 1.82, 6.77], [0.12, 3.33, 6.8], [1.27, 2.56, 7.73], [3.84, 5.1, 7.76], [0.45, 1.23, 8.61], [2.11, 3.87, 8.63], [4.59, 3.86, 9.57], [3.07, 1.26, 9.57], [1.28, 0.0, 10.47], [3.83, 2.56, 10.47], [2.6, 3.25, 11.42], [5.07, 1.87, 11.41], [5.11, 4.39, 12.5], [2.56, 0.72, 12.5], [3.83, 5.12, 13.42], [1.28, 2.56, 13.42], [3.12, 3.85, 14.34], [4.55, 1.27, 14.34], [1.99, 1.27, 15.41], [0.57, 3.85, 15.41], [3.83, 2.56, 16.33], [1.28, 0.0, 16.33], [0.0, 0.72, 17.25], [2.56, 4.39, 17.25], [2.56, 1.84, 18.28], [0.0, 3.28, 18.28], [1.28, 2.56, 19.2], [3.83, 5.12, 19.21], [0.57, 1.29, 20.12], [1.99, 3.83, 20.12], [4.55, 3.83, 21.19], [3.12, 1.29, 21.19], [1.28, 0.0, 22.11], [3.83, 2.56, 22.11], [2.56, 3.28, 23.03], [5.11, 1.84, 23.03], [5.01, 4.29, 24.26], [2.41, 0.73, 24.1], [3.78, 0.14, 25.01], [1.27, 2.59, 24.84], [3.04, 4.7, 26.52], [4.62, 1.54, 25.71], [2.29, 0.56, 29.12], [0.63, 3.5, 27.97], [3.68, 1.83, 27.82], [2.19, 4.09, 28.08], [0.06, 5.11, 30.81], [2.86, 3.22, 29.68], [0.46, 4.85, 44.43], [3.02, 2.29, 44.42], [3.02, 4.85, 42.37], [0.46, 2.28, 42.37], [3.02, 2.29, 40.45], [0.47, 4.85, 40.45], [0.46, 2.29, 38.56], [3.01, 4.85, 38.56], [0.46, 4.85, 36.63], [3.01, 2.29, 36.63], [3.01, 4.85, 34.77], [0.44, 2.28, 34.72], [2.97, 2.29, 32.88], [0.55, 4.81, 32.67], [0.75, 2.1, 30.19], [3.24, 4.83, 30.78]], "relaxed_positions_A": [[2.41, 1.82, 6.77], [0.12, 3.33, 6.8], [1.27, 2.56, 7.73], [3.84, 5.1, 7.76], [0.45, 1.23, 8.61], [2.11, 3.87, 8.63], [4.59, 3.86, 9.57], [3.07, 1.26, 9.57], [1.28, 0.0, 10.47], [3.83, 2.56, 10.47], [2.6, 3.25, 11.42], [5.07, 1.87, 11.41], [5.11, 4.39, 12.5], [2.56, 0.72, 12.5], [3.83, 5.12, 13.42], [1.28, 2.56, 13.42], [3.12, 3.85, 14.34], [4.55, 1.27, 14.34], [1.99, 1.27, 15.41], [0.57, 3.85, 15.41], [3.83, 2.56, 16.33], [1.28, 0.0, 16.33], [0.0, 0.72, 17.25], [2.56, 4.39, 17.25], [2.56, 1.84, 18.28], [0.0, 3.28, 18.28], [1.28, 2.56, 19.2], [3.83, 5.12, 19.21], [0.57, 1.29, 20.12], [1.99, 3.83, 20.12], [4.55, 3.83, 21.19], [3.12, 1.29, 21.19], [1.28, 0.0, 22.11], [3.83, 2.56, 22.11], [2.56, 3.28, 23.03], [5.11, 1.84, 23.03], [5.01, 4.28, 24.24], [2.39, 0.73, 24.08], [3.76, 0.13, 24.98], [1.24, 2.6, 24.86], [3.01, 4.76, 26.56], [4.66, 1.51, 25.71], [2.33, 0.55, 29.16], [0.65, 3.51, 28.07], [3.76, 1.79, 27.84], [2.23, 4.08, 28.1], [0.07, 5.15, 30.86], [2.97, 3.22, 29.65], [0.47, 4.87, 44.58], [3.02, 2.31, 44.58], [3.03, 4.87, 42.53], [0.47, 2.31, 42.52], [3.02, 2.32, 40.6], [0.47, 4.87, 40.6], [0.46, 2.31, 38.71], [3.02, 4.87, 38.71], [0.46, 4.87, 36.78], [3.02, 2.31, 36.78], [3.02, 4.87, 34.85], [0.45, 2.31, 34.83], [3.01, 2.32, 32.96], [0.54, 4.86, 32.73], [0.82, 2.08, 30.24], [3.27, 4.81, 30.8]], "largest_force_eV_per_A": 0.067}, "notes_on_the_results": {"warnings": ["The Fermi level has reached r²SCAN's own conduction band, whose carriers hold it back, so the barriers are less sure. The edges are read just behind the relaxed atoms.", "A negative barrier's size isn't reliable, since the edges were corrected after the charge had settled, and the k-mesh misses the band's extremum. It means that there is little or no barrier, and that the other is about the gap.", "The joined cell has rearranged, moving an atom of O in BiVO₄ by 2.3 Å, and another search could end elsewhere.", "The crystals have begun to react or mix, and the values include that. These atoms have lost at least half of their shortest bonds to their own crystal, and are bonded to the other: 1 O of BiVO₄ (from V to Mg).", "The comparison with measurements had no search of the whole zone, and took every spin–orbit shift from r²SCAN, so it doesn't test how the edges of BiVO₄ are found here."]}, "run_times": ["structure search with the learned potential PET-MAD and D3 (64 atoms): 315 s on 16 vCPUs (AMD EPYC).", "r²SCAN+rVV10 potentials and edges of a bulk crystal in our DFT code (12 atoms): 7 s on 16 vCPUs (AMD EPYC).", "HSE06 band edges of a bulk crystal in our DFT code (12 atoms): 14 s on 16 vCPUs (AMD EPYC).", "r²SCAN+rVV10 relaxation of a slab in our DFT code, 5 runs (16 to 64 atoms): 31 to 234 s each on 16 vCPUs (AMD EPYC, Intel Xeon).", "r²SCAN+rVV10 single point of a slab in our DFT code, 5 runs (16 to 64 atoms): 29 to 171 s each on 16 vCPUs (AMD EPYC, Intel Xeon).", "HSE06 band edges of BiVO₄, at listed points and over the zone, in our DFT code (12 atoms): 19 s on 16 vCPUs (AMD EPYC).", "HSE06 band edges of BiVO₄ over the zone, without and with spin–orbit coupling, each started from r²SCAN, in our DFT code (12 atoms): 292 s on 16 vCPUs (Intel Xeon)."]}